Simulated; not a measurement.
{"formula": "Sc2PtIn8", "space_group": "P4/mmm", "property": "orbital make-up of the electronic states", "method": {"name": "r²SCAN, with Löwdin's projections of the states", "program": "our DFT code", "known_error": "In our tests on 61 crystals, our DFT code and VASP agreed within 0.05 eV on a centre and 1 point on a share nine times in ten, but another choice of orbitals often changes a share by 10 to 60% of itself, and typically moves a centre by 0.1 eV, or by 0.3 for an early metal's d and 0.7 for a metal's p."}, "notes": ["Our DFT code projects the states on free atoms' orbitals, made orthogonal by Löwdin's method, and our own script averages over energy, so counts and shares are approximate.", "A shell's centre is the mean energy of the middle 80% of its filled states, over all its element's atoms, and its marks are the means around their 10% and 90% points. Its count includes its share of the bonds, so a formally empty shell has one too.", "Energies are from the Fermi level, and states are counted down to −12 eV, or −17 for Sc 3d, In 5s and In 5p. A shell may have gaps between its marks, so its centre is a mean and needn't be a level. Weight in a distant band can pull a mark far out, and the centre too.", "Densities of states are of both spins, and are converged to about 5%, except beside narrow peaks and in dips. Those at the Fermi level are averaged over about 0.1 eV, so beside a steep edge they take in its tail.", "The rest of the states lies in shells that aren't named, such as most elements' outer s, or in no orbital, as between the atoms. Most metals' empty p shells aren't projected on, so their neighbours' counts and shares take in part of that weight.", "The d shell of Sc is wide enough to take in part of the neighbours' states, so its weight in the filled states and at the Fermi level can be too high.", "These states are calculated without spin–orbit coupling, which would split In 5p and Pt 5d."], "structure": {"cell": {"a": 4.578, "c": 11.799}, "sites": [["Sc", "2g", 0, 0, 0.3151], ["Pt", "1a", 0, 0, 0], ["In", "2e", 0, 0.5, 0.5], ["In", "2h", 0.5, 0.5, 0.3112], ["In", "4i", 0, 0.5, 0.1311]], "relaxed_in": "r²SCAN", "starting_structure": "a guess, made by putting other elements into a known structure and scaling its cell"}, "values": {"filled_shells": {"Sc 3d": {"electrons_per_atom": 2.0, "centre_eV": -1.87, "lower_mark_eV": -5.3, "upper_mark_eV": -0.3}, "Pt 5d": {"electrons_per_atom": 9.0, "centre_eV": -4.03, "lower_mark_eV": -5.5, "upper_mark_eV": -2.4}, "In 5s": {"electrons_per_atom": 1.1, "centre_eV": -5.94, "lower_mark_eV": -9.2, "upper_mark_eV": -1.8}, "In 5p": {"electrons_per_atom": 2.1, "centre_eV": -3.7, "lower_mark_eV": -7.9, "upper_mark_eV": -0.9}}, "states_at_the_fermi_level_per_eV_per_atom": 0.39, "mean_states_per_eV_per_atom_in_ranges_from_the_fermi_level": {"−1.5 to 0 eV": 0.38, "−0.3 to 0 eV": 0.36, "0 to 0.3 eV": 0.4, "0 to 1.5 eV": 0.6}, "shares_at_the_fermi_level_percent": {"In 5p": 41, "Sc 3d": 30, "In 5s": 19, "Pt 5d": 4, "the rest": 5}, "states_at_the_fermi_level_per_eV_per_atom_of_its_element": {"Sc 3d": 0.64, "Pt 5d": 0.19, "In 5s": 0.1, "In 5p": 0.22}}, "ground_state": {"method": "r²SCAN", "program": "our DFT code", "energy_above_hull_meV_per_atom": 17, "magnetic_order": "none"}, "notes_on_the_results": {"notes": ["Within 1.5 eV of the Fermi level the density of states, per eV and atom and averaged over about 0.1 eV, is highest (1.18) at the upper end of that range. Within 1.5 eV of the Fermi level it is lowest (0.33) at −0.90 eV."]}, "run_times": {"this_property": ["Our DFT code, r²SCAN single point with density of states (11 atoms, 192 k-points, 1,176-point k-mesh for the density of states): 20 s on 16 vCPUs (AMD EPYC)."]}}